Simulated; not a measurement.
{"property": "how strain changes a point defect's energies", "host": "bixbyite In2O3", "formula": "In2O3", "defect": "S on a site of O", "symbol": "S_O", "method": "Plane-wave PAW DFT, in a supercell of 160 sites with one k-point away from Γ, Gaussian smearing of 0.01 eV and no symmetry, at 0 K and without vibrations, dispersion or spin–orbit coupling. Each charge starts from its own lowest site, structure and spin, which a search of many sites, rebonded shapes and random moves had found in r²SCAN and HSE06, without strain and with an older build. HSE06 relaxed the atoms to 0.005 eV/Å without strain, and to 0.01 at each strain of the series. DD-r²SCAN and r²SCAN each moved the atoms again, without strain. Each method has its own lattice and elastic constants, and its cutoff's middle is 510 eV in HSE06, 570 eV in DD-r²SCAN and 570 eV in r²SCAN. DD-r²SCAN is a dielectric-dependent global hybrid on r²SCAN, whose 23.2% of exact exchange is the inverse of r²SCAN's optical permittivity. Each relaxed cell was searched for lower electronic states. A strained one starts from the unstrained structure and magnetic order, so another form may come lower under strain. Dipoles come from the stress less the perfect supercell's, averaged over the defect's own symmetry. Charged formation energies have Kumagai and Oba's correction, with r²SCAN's static permittivity and its slope in the strain. Their dipoles take the band edge's own slope, in place of the program's estimated offset.", "known_error": "Against measurements, and as a share of their mean size, HSE06 missed the volumes of 12 dopants in Si, Ge, GaAs and diamond by 20% on average, the pressure shifts of 16 levels in Si, Ge, GaAs and InP by 19%, and the traceless dipoles of 6 defects in Si and diamond by 26%, with every clear sign right. Most of those levels' shifts are largely the band's own. No other host was checked, and so no oxide or nitride.", "definitions": "Strain and stress are positive in tension. The conventional cell's a lies along x and its b in the plane of x and y, and tensors are listed as xx, yy, zz, yz, xz and xy. The elastic dipole is minus the formation energy's slope in the strain, with the atoms' chemical potentials fixed. The relaxation volume is that energy's slope in the pressure, where 1 Å³ is 6.24 meV/GPa. It's the crystal's change of volume at a fixed number of sites. An atom's listed neighbours are only its nearest, and may leave out bonds that are over about a tenth longer. A charged defect's values depend on where its electrons go, and have the Fermi level tied to the valence band's top unless they name the conduction band. Where a strain splits either edge, dipoles and slopes take its mean, while the series takes the highest valence state and the lowest conduction one. Under biaxial strain the crystal is a film on the named plane with a free face, and under uniaxial stress a bar along the named direction with free sides, both by linear elasticity. Slopes are for the printed orientation under each equivalent plane or direction. The series takes at each sign the one that lowers the energy most, as if the defect could turn. Each charge is oriented and turned by itself, so the difference of two charges' printed slopes needn't be a level's. The values hold only for the printed form and its copies under the host's symmetry. Any form on an unlike site or along an unlike bond wasn't strained, though it can lie close in energy and have slopes of the other sign.", "notes": ["By the search it can also take the charge +4 and +6, at which it wasn't strained."], "host_crystal": {"space_group": "Ia-3", "a_b_c_Å": {"HSE06": [10.139, 10.139, 10.139], "DD-r²SCAN": [10.079, 10.079, 10.079], "r²SCAN": [10.157, 10.157, 10.157]}, "volume_per_atom_Å3": {"HSE06": 13.03, "DD-r²SCAN": 12.8, "r²SCAN": 13.1}, "bulk_modulus_GPa": {"HSE06": 171, "DD-r²SCAN": 186, "r²SCAN": 169}, "elastic_constants_in_HSE06_GPa": {"C11": 260, "C12": 127, "C44": 67}, "band_gap_eV": {"HSE06": 2.64, "DD-r²SCAN": 3.67, "r²SCAN": 1.67}, "gap_under_pressure_meV_per_GPa": {"HSE06": 37.1, "DD-r²SCAN": 35.6, "r²SCAN": 33.7}, "dipole_to_add_per_unit_charge_for_the_conduction_band_in_HSE06_eV": [6.3, 6.3, 6.3, 0.0, 0.0, 0.0]}, "states": [{"charge": 2, "net_spin_μB": 0, "structure_in_HSE06": {"point_group_within_0.1_Å": "1", "in_words": "One S has 1 O at 1.65 Å and 1 In at 2.36 Å, and lies 0.96 Å from a site of O, which in the perfect crystal has 4 neighbours at a mean 2.18 Å. The host's other largest moves are In by 0.60 Å and O by 0.48 Å.", "nearest_atoms_Å": ["S 0.00 0.00 0.00", "O 1.19 -1.14 -0.13", "In 0.34 -0.39 2.31"]}, "Bader_charges_and_volumes_in_HSE06": "S -0.01 e and 19.2 Å³; the perfect host's In +1.97 e and 12.1 Å³; the perfect host's O -1.32 e and 13.6 Å³", "elastic_dipole_eV": {"HSE06": [13.3, 12.3, 23.7, 1.2, -1.9, 2.2], "DD-r²SCAN": [13.9, 13.0, 24.7, 1.1, -1.8, 2.3], "r²SCAN": [13.2, 12.3, 23.5, 0.9, -1.6, 2.1]}, "relaxation_volume_Å3": {"HSE06": 15.4, "DD-r²SCAN": 14.8, "r²SCAN": 15.5}, "relaxation_volume_with_the_Fermi_level_at_the_conduction_band_Å3": {"HSE06": 27.3, "DD-r²SCAN": 26.2, "r²SCAN": 26.3}, "slopes_of_the_formation_energy": {"meV_per_%_of_biaxial_strain": {"(0 0 1)": {"HSE06": -25, "DD-r²SCAN": -20, "r²SCAN": -20}, "(0 1 0)": {"HSE06": -250, "DD-r²SCAN": -255, "r²SCAN": -245}, "(1 0 0)": {"HSE06": -231, "DD-r²SCAN": -235, "r²SCAN": -226}}, "meV_per_%_of_strain_under_uniaxial_stress": {"[1 1 0]": {"HSE06": -37, "DD-r²SCAN": -37, "r²SCAN": -35}, "[1 -1 0]": {"HSE06": 20, "DD-r²SCAN": 24, "r²SCAN": 21}, "[1 0 -1]": {"HSE06": -109, "DD-r²SCAN": -112, "r²SCAN": -104}, "[1 0 1]": {"HSE06": -60, "DD-r²SCAN": -64, "r²SCAN": -63}, "[0 1 -1]": {"HSE06": -62, "DD-r²SCAN": -66, "r²SCAN": -65}, "[0 1 1]": {"HSE06": -94, "DD-r²SCAN": -96, "r²SCAN": -89}}}}, {"charge": 0, "net_spin_μB": 0, "structure_in_HSE06": {"point_group_within_0.1_Å": "1", "in_words": "One S has 4 In at 2.35 to 2.48 Å, and lies 0.22 Å from a site of O, which in the perfect crystal has 4 neighbours at a mean 2.18 Å. The host's other largest moves are In by 0.31 Å.", "nearest_atoms_Å": ["S 0.00 0.00 0.00", "In 1.07 -0.96 1.86", "In -1.74 -0.87 -1.43", "In 0.67 1.85 -1.44", "In -1.62 1.38 1.28"]}, "Bader_charges_and_volumes_in_HSE06": "S -0.97 e and 21.8 Å³", "elastic_dipole_eV": {"HSE06": [13.6, 14.1, 16.7, -2.3, 3.5, -0.8], "DD-r²SCAN": [14.4, 15.1, 17.7, -2.6, 3.9, -0.9], "r²SCAN": [13.3, 13.9, 16.4, -2.5, 3.6, -0.9]}, "relaxation_volume_Å3": {"HSE06": 13.9, "DD-r²SCAN": 13.6, "r²SCAN": 13.8}, "slopes_of_the_formation_energy": {"meV_per_%_of_biaxial_strain": {"(0 0 1)": {"HSE06": -114, "DD-r²SCAN": -116, "r²SCAN": -108}, "(0 1 0)": {"HSE06": -165, "DD-r²SCAN": -169, "r²SCAN": -158}, "(1 0 0)": {"HSE06": -176, "DD-r²SCAN": -183, "r²SCAN": -171}}, "meV_per_%_of_strain_under_uniaxial_stress": {"[1 1 0], [0 1 1]": {"HSE06": -29, "DD-r²SCAN": -28, "r²SCAN": -25}, "[1 -1 0]": {"HSE06": -49, "DD-r²SCAN": -52, "r²SCAN": -48}, "[1 0 -1]": {"HSE06": -9, "DD-r²SCAN": -7, "r²SCAN": -7}, "[1 0 1]": {"HSE06": -103, "DD-r²SCAN": -109, "r²SCAN": -101}, "[0 1 -1]": {"HSE06": -89, "DD-r²SCAN": -97, "r²SCAN": -91}}}}], "levels": [{"transition": "(+2/0)", "above_the_valence_band_eV": {"HSE06": 1.55, "DD-r²SCAN": 1.95, "r²SCAN": 0.77}, "growth_of_its_distance_from_the_valence_band_meV_per_GPa": {"HSE06": -5, "DD-r²SCAN": -4, "r²SCAN": -5}, "growth_of_its_distance_from_the_conduction_band_meV_per_GPa": {"HSE06": 42, "DD-r²SCAN": 39, "r²SCAN": 39}}], "agreement_of_the_methods": "Each of the defect's volumes and slopes has 3 methods. Of the 22 that aren't close to zero, they agree on every sign, and their range is a median 7% of the largest size. They agree on the order of the charges' volumes.", "series_in_HSE06": {"hydrostatic_pressure": {"volume_change_%": [-1.5, 0.0, 1.5], "pressure_GPa": [2.66, 0.0, -2.47], "band_gap_eV": [2.734, 2.637, 2.543], "charge_+2": {"change_in_formation_energy_meV": [247, 0, -244], "the_same_at_the_conduction_band_meV": [440, 0, -432], "mean_distance_from_S_to_its_1_nearest_O_Å": [1.655, 1.654, 1.653]}, "charge_0": {"change_in_formation_energy_meV": [225, 0, -219], "mean_distance_from_S_to_its_4_nearest_In_Å": [2.411, 2.421, 2.431]}, "(+2/0)_above_the_valence_band_eV": [1.536, 1.547, 1.559]}, "biaxial_strain_on_(0 0 1)_unless_another_is_named": {"strain_%": [-2.0, -1.0, 0.0, 1.0, 2.0], "stress_GPa": [-5.54, -2.7, 0.0, 2.56, 4.99], "volume_change_per_unit_strain": 1.02, "band_gap_eV": [2.72, 2.685, 2.637, 2.558, 2.467], "rise_of_the_valence_top_beyond_its_mean_slope_meV": [38, 15, 0, 13, 33], "charge_+2": {"plane": ["(0 0 1)", "(0 0 1)", null, "(0 1 0)", "(0 1 0)"], "change_in_formation_energy_meV": [110, 53, 0, -226, -442], "the_same_at_the_conduction_band_meV": [275, 148, 0, -384, -783], "mean_distance_from_S_to_its_1_nearest_O_Å": [1.651, 1.652, 1.654, 1.651, 1.649]}, "charge_0": {"plane": ["(0 0 1)", "(0 0 1)", null, "(1 0 0)", "(1 0 0)"], "change_in_formation_energy_meV": [228, 114, 0, -176, -352], "mean_distance_from_S_to_its_4_nearest_In_Å": [2.413, 2.417, 2.421, 2.43, 2.439]}, "(+2/0)_above_the_valence_band_eV": [1.606, 1.578, 1.547, 1.572, 1.592]}, "uniaxial_stress_along_[1 1 0]_unless_another_is_named": {"strain_%": [-1.0, 0.0, 1.0], "stress_GPa": [-1.81, 0.0, 1.74], "volume_change_per_unit_strain": 0.35, "band_gap_eV": [2.654, 2.637, 2.612], "rise_of_the_valence_top_beyond_its_mean_slope_meV": [5, 0, 3], "charge_+2": {"direction": ["[1 -1 0]", null, "[1 0 -1]"], "change_in_formation_energy_meV": [-12, 0, -105], "the_same_at_the_conduction_band_meV": [22, 0, -156], "mean_distance_from_S_to_its_1_nearest_O_Å": [1.654, 1.654, 1.649]}, "charge_0": {"direction": ["[1 0 -1]", null, "[1 0 1]"], "change_in_formation_energy_meV": [8, 0, -102], "mean_distance_from_S_to_its_4_nearest_In_Å": [2.422, 2.421, 2.427]}, "(+2/0)_above_the_valence_band_eV": [1.557, 1.547, 1.548]}}, "run_times": ["HSE06 relaxation and search for lower states of the perfect supercell, in the DFT code (160 atoms): 33 s on one H200.", "HSE06 relaxation and search for lower states, in the DFT code, 2 runs (160 atoms): 35 to 53 s each on one H100.", "HSE06 relaxations and searches for lower states under strain of the perfect supercell, in the DFT code (160 atoms): 53 s on one H100.", "HSE06 relaxations and searches for lower states under strain of the perfect supercell, in the DFT code, 6 runs (160 atoms): 63 to 116 s each on one H200.", "HSE06 relaxations and searches for lower states under strain, in the DFT code, 2 runs (160 atoms): 228 to 255 s each on one H100.", "DD-r²SCAN relaxation and search for lower states of the perfect supercell, in the DFT code (160 atoms): 50 s on one H100.", "DD-r²SCAN relaxation and search for lower states, in the DFT code, 2 runs (160 atoms): 47 to 55 s each on one H100.", "r²SCAN relaxation and search for lower states of the perfect supercell, in the DFT code (160 atoms): 91 s on 16 vCPUs (AMD EPYC).", "r²SCAN relaxation and search for lower states, in the DFT code, 2 runs (160 atoms): 129 to 171 s each on 16 vCPUs (AMD EPYC, AMD EPYC 9755)."]}